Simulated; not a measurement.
{"material": "P6/mmm TiB₂(10-11) on C2/m BiSe₂(100)", "family": "metals on semiconductors and insulators", "design": {"substrate": "BiSe2", "film": "TiB2", "fit": 1}, "method": "One abrupt interface between two stoichiometric slabs in vacuum, at 0 K, with the film strained to the substrate. Indices are on the axes of each space group's standard setting. Each crystal was relaxed beforehand in r²SCAN+rVV10 in VASP. The learned potential PET-MAD ranked its faces and endings, and with D3 chose the arrangement, and but for magnetic metals and some other magnets set the film's thinning and inner displacements and each slab's far face, which DFT holds as they are. r²SCAN+rVV10 in our DFT code (PAW, 480 eV, dipole correction) relaxed up to 6 Å on each side of the interface, and the same atoms of each slab alone, for up to three pairs of endings. The values are those of the pair with the highest work of separation less the cost of its two cuts, which is the potential's less what the bare slabs gain in DFT. Band edges are those of the unstrained bulk crystals in HSE06, plus any spin–orbit shift, lined up by the atoms' potentials in each slab's middle, and followed to the interface along any field there. The spin–orbit shifts of BiSe₂ are HSE06's own, on that build. They're how far the whole zone's edges move, against the mean potential, when the coupling is turned on.", "check_against_measurements": {"summary": "The barriers were compared with published measurements on 249 pairs, whatever face was measured and with a pair's two barriers related by its measured gap, and were 0.45 eV off for electrons and 0.53 for holes (root mean square), with the largest misses on wide gaps. Their differences between two substrates under one metal beat predicting none, though for electrons only narrowly without the gaps of over 5 eV, but those between two metals on one substrate didn't: they were 0.44 eV off against 0.38, though 70% of those measured at 0.2 eV or more had the right sign. The works were compared with those of 62 pairs, mostly from liquid drops on ceramics or glass and then raised by 28% (the median by which the solid metals' calculated surface energies exceed their liquids' measured surface tensions), and were 0.76 J/m² too high on average, most of all on nitrides, SiC and diamond, and their differences were worse than predicting none (1.04 against 0.54 J/m²). The dipole is unchecked. Where two metals' barriers were calculated to differ by 0.65 eV or more, the measured difference was typically a third of that, so a ranking of metals is the calculation's, and may not hold in real contacts. The 25 electron barriers that were calculated at 0.6 eV or less, with 1.5 eV or more for holes, were 0.5 eV too low on average. About a fifth of the library was added after this comparison: most of its magnets, ordered alloys and semimetals, every crystal of over 24 atoms, and those with Pr, Nd or a noble gas. Eleven electron barriers with those metals, seven of them Cr's, were then 0.77 eV off, or 0.43 without Cr on BN, which was 2.2 eV too low. Three more were stopped unfinished.", "properties": {"electron barrier": {"bar": "missed, with an error in a change of substrate of 0.63 eV, against a bar of 0.40 and 1.31 for predicting no change", "least_change_taken_as_resolved": "0.65 eV"}, "hole barrier": {"bar": "missed, with an error in a change of substrate of 0.80 eV, against a bar of 0.40 and 1.71 for predicting no change", "least_change_taken_as_resolved": "0.8 eV"}}, "failed": {"a barrier's change between two metals on one substrate": "an error of 0.44 eV, against a bar of 0.40 and 0.38 for predicting no change", "work of separation": "an error in a change of 1.04 J/m², against a bar of 0.45 and 0.54 for predicting no change"}}, "known_limit": "Against measurements of liquid metals on crystals with a gap, this method's works of separation did worse than predicting no change. They are those of ideal, clean faces, and can be many times the measured ones, above all on diamond, SiC and nitrides. Our DFT code often warns that a k-mesh, which is shifted off Γ, lacks the crystal's symmetry. For 107 bulk crystals with that warning, the HSE06 gaps were within 0.1 eV of VASP's. Its effect on the slabs is untested.", "warnings": ["Nothing tests how far the two crystals would react in time, or whether this interface could be grown. Other faces, endings or oxygen contents can give very different values."], "caution": "Some of these results are doubtful; see the notes after them.", "substrate": {"formula": "BiSe2", "space_group": "C2/m", "lattice_lengths_A": [16.756, 4.162, 12.138], "face": "(100)", "cells_in_the_ending": 1, "outer_planes_before_relaxing": "BiSe, Se at 0.7 Å, Bi at 1.3 Å, Se at 1.7 Å", "on_the_relaxed_bare_face": "each element's outermost atom lies at a depth of 0.0 Å for Se and 1.0 Å for Bi", "hse06_gap_eV": 0.7, "r2scan_rvv10_gap_without_spin_orbit_coupling_eV": 1.05, "spin_orbit_coupling_included": true, "bare_ionisation_energy_eV": 5.9, "bare_electron_affinity_eV": 5.2}, "film": {"formula": "TiB2", "space_group": "P6/mmm", "lattice_lengths_A": [3.026, 3.026, 3.219], "face": "(10-11)", "cells_in_the_ending": 1, "outer_planes_before_relaxing": "B, Ti at 0.3 Å, B at 0.7 Å, B at 2.0 Å", "on_the_relaxed_bare_face": "each element's outermost atom lies at a depth of 0.0 Å for B and 0.3 Å for Ti", "note": "The lattice lengths are the unstrained crystal's, and the bare levels the strained film's.", "bare_work_function_eV": 4.59}, "fit": "8 cells of TiB₂(10-11) on 2 of BiSe₂(100), with [10-1-2] along [010], in 101.0 Å² and 240 atoms; the film is strained by +0.3% and +0.3% in the plane and +0.1% along its normal", "values": {"electron_barrier_eV": -0.07, "hole_barrier_eV": 0.77, "work_of_separation_J_per_m2": 2.09, "shortest_distance_across_A": 1.99, "interface_dipole_eV": -0.54}, "standard_errors": {"electron_barrier_eV": 0.07, "hole_barrier_eV": 0.07, "interface_dipole_eV": 0.07}, "definitions": {"electron_barrier_eV": "The substrate's conduction edge less the Fermi level.", "hole_barrier_eV": "The Fermi level less the substrate's valence edge.", "work_of_separation_J_per_m2": "The energy to part the interface into two relaxed slabs, with the film still strained.", "shortest_distance_across_A": "The shortest distance between an atom of the substrate and one of the film.", "interface_dipole_eV": "How far joining raises the film's levels against the substrate's, from where a common vacuum level puts them.", "standard_errors": "Rough allowances for tied endings, a field in a slab, charge in r²SCAN's bands or a semimetal's gap on the k-mesh. They aren't statistical, and leave out the method's own error."}, "search": ["the learned potential PET-MAD, with D3's dispersion, relaxed 32 placings, and has a work of separation of 2.36 J/m² for this one", "BiSe₂ ends, before relaxing and in one cell of its face, in BiSe, Se at 0.7 Å, Bi at 1.3 Å, Se at 1.7 Å", "TiB₂ ends, before relaxing and in one cell of its face, in B, Ti at 0.3 Å, B at 0.7 Å, B at 2.0 Å"], "other_endings": [], "bonding": "shortest distance across 1.99 Å (B–Se, the film's atom first); contacts within 1.17 times their covalent radii and 0.7 Å of both atoms' shortest: B–Se 4.9 per nm² at 1.99–2.08 Å, B–Bi 3.0 per nm² at 2.44–2.47 Å, Ti–Se 9.9 per nm² at 2.53–2.78 Å, Ti–Bi 2.0 per nm² at 2.98–3.06 Å", "structure": {"cell_A": [[8.324, 0.0, 0.0], [0.0, 12.138, 0.0], [0.0, 0.0, 51.84]], "symbols": "Se Bi Se Bi Se Se Se Se Bi Se Bi Se Se Bi Se Bi Se Se Se Se Bi Se Bi Se Se Bi Se Bi Se Se Se Se Bi Se Bi Se Se Bi Se Bi Se Se Se Se Bi Se Bi Se Se Bi Se Bi Se Se Se Se Bi Se Bi Se Se Bi Se Bi Se Se Se Se Bi Se Bi Se Se Bi Se Bi Se Se Se Se Bi Se Bi Se Se Bi Se Bi Se Se Se Se Bi Se Bi Se B Ti B B Ti B B Ti B B Ti B B Ti B B Ti B B Ti B B Ti B B Ti B B Ti B B Ti B B Ti B B Ti B B Ti B B Ti B B Ti B B Ti B B Ti B B Ti B B Ti B B Ti B B Ti B B Ti B B Ti B B Ti B B Ti B B Ti B B Ti B B Ti B B Ti B B Ti B B Ti B B Ti B B Ti B B Ti B B Ti B B Ti B B Ti B B Ti B B Ti B B Ti B B Ti B B Ti B B Ti B B Ti B B Ti B B Ti B B Ti B", "substrate_atoms": 96, "positions_from_the_learned_potential_A": [[0.02, 0.5, 6.6], [1.55, 4.27, 7.34], [2.45, 6.6, 7.81], [2.11, 12.07, 8.39], [4.18, 9.94, 8.56], [7.75, 4.07, 9.21], [4.18, 1.92, 10.2], [0.01, 8.91, 10.71], [2.1, 6.9, 11.09], [2.04, 11.71, 11.79], [2.08, 2.25, 12.33], [0.0, 5.17, 12.48], [2.08, 8.13, 13.56], [4.16, 11.06, 13.72], [0.0, 1.59, 14.29], [0.0, 6.49, 14.87], [2.08, 4.43, 15.21], [2.08, 11.27, 15.87], [2.08, 9.09, 16.83], [2.08, 3.79, 17.49], [0.0, 1.73, 17.83], [4.16, 6.63, 18.42], [0.0, 9.29, 18.99], [2.08, 0.08, 19.14], [0.0, 3.04, 20.22], [2.08, 5.97, 20.37], [2.08, 8.64, 20.94], [2.08, 1.4, 21.53], [4.16, 11.47, 21.87], [0.0, 6.18, 22.52], [4.16, 4.0, 23.49], [0.0, 10.84, 24.14], [2.08, 8.78, 24.48], [2.08, 1.54, 25.07], [2.08, 4.2, 25.64], [0.0, 7.13, 25.79], [2.08, 10.09, 26.88], [4.16, 0.88, 27.03], [0.05, 3.55, 27.58], [8.31, 8.33, 28.23], [1.88, 6.46, 29.23], [2.11, 0.97, 29.2], [2.65, 10.98, 30.11], [2.02, 7.34, 32.85], [8.15, 4.98, 30.02], [4.28, 9.32, 32.6], [0.62, 11.19, 32.27], [2.24, 1.54, 32.89], [4.18, 0.5, 6.6], [5.72, 4.27, 7.34], [6.61, 6.6, 7.81], [6.27, 12.07, 8.39], [0.02, 9.94, 8.56], [3.59, 4.07, 9.21], [0.01, 1.92, 10.2], [4.17, 8.91, 10.71], [6.26, 6.9, 11.09], [6.21, 11.71, 11.79], [6.24, 2.25, 12.33], [4.16, 5.17, 12.48], [6.24, 8.13, 13.56], [8.32, 11.06, 13.72], [4.16, 1.59, 14.29], [4.16, 6.49, 14.87], [6.24, 4.43, 15.21], [6.24, 11.27, 15.87], [6.24, 9.09, 16.83], [6.24, 3.79, 17.49], [4.16, 1.73, 17.83], [8.32, 6.63, 18.42], [4.16, 9.29, 18.99], [6.24, 0.08, 19.14], [4.16, 3.04, 20.22], [6.24, 5.97, 20.37], [6.24, 8.64, 20.94], [6.24, 1.4, 21.53], [8.32, 11.47, 21.87], [4.16, 6.18, 22.52], [8.32, 4.0, 23.49], [4.16, 10.84, 24.14], [6.24, 8.78, 24.48], [6.24, 1.54, 25.07], [6.24, 4.2, 25.64], [4.16, 7.13, 25.79], [6.24, 10.09, 26.88], [8.32, 0.88, 27.03], [4.19, 3.56, 27.59], [4.18, 8.62, 28.05], [6.25, 6.69, 29.22], [6.26, 1.09, 29.13], [6.68, 11.07, 30.09], [6.3, 6.02, 32.87], [2.23, 4.51, 32.42], [7.37, 9.08, 32.5], [4.9, 11.95, 32.15], [6.34, 2.75, 32.86], [4.64, 2.92, 45.24], [2.95, 4.44, 44.94], [5.27, 4.44, 44.77], [6.36, 4.44, 43.3], [4.57, 2.92, 42.93], [6.93, 2.92, 42.63], [3.86, 4.44, 41.26], [6.22, 4.44, 40.93], [4.42, 2.92, 40.59], [5.52, 2.92, 39.24], [3.72, 4.44, 38.91], [6.08, 4.44, 38.56], [3.02, 2.92, 37.23], [5.39, 2.92, 36.89], [3.59, 4.44, 36.55], [4.66, 4.43, 35.13], [2.87, 2.94, 34.95], [5.18, 2.9, 34.51], [4.64, 5.96, 45.24], [2.95, 7.47, 44.94], [5.27, 7.48, 44.77], [6.36, 7.47, 43.3], [4.57, 5.96, 42.93], [6.93, 5.96, 42.63], [3.86, 7.47, 41.26], [6.22, 7.47, 40.93], [4.42, 5.96, 40.59], [5.52, 5.96, 39.24], [3.72, 7.48, 38.9], [6.08, 7.48, 38.56], [3.02, 5.96, 37.22], [5.38, 5.97, 36.87], [3.58, 7.48, 36.54], [4.66, 7.48, 35.15], [2.85, 5.95, 34.92], [5.17, 5.96, 34.51], [0.48, 4.44, 45.24], [7.11, 5.96, 44.94], [1.11, 5.96, 44.77], [2.2, 5.96, 43.3], [0.4, 4.44, 42.93], [2.76, 4.44, 42.63], [8.02, 5.96, 41.26], [2.06, 5.96, 40.93], [0.25, 4.44, 40.59], [1.36, 4.44, 39.24], [7.88, 5.96, 38.9], [1.91, 5.96, 38.57], [7.17, 4.44, 37.19], [1.22, 4.44, 36.89], [7.72, 5.96, 36.52], [0.49, 5.94, 35.17], [7.02, 4.43, 34.81], [1.04, 4.44, 34.52], [4.64, 8.99, 45.24], [2.95, 10.51, 44.94], [5.27, 10.51, 44.77], [6.36, 10.51, 43.3], [4.57, 8.99, 42.93], [6.93, 8.99, 42.63], [3.86, 10.51, 41.26], [6.22, 10.51, 40.93], [4.42, 8.99, 40.59], [5.52, 8.99, 39.24], [3.72, 10.51, 38.91], [6.08, 10.5, 38.57], [3.02, 8.99, 37.21], [5.37, 8.99, 36.87], [3.58, 10.51, 36.57], [4.69, 10.53, 35.23], [2.85, 8.99, 34.82], [5.13, 9.01, 34.47], [0.48, 7.47, 45.24], [7.11, 8.99, 44.94], [1.11, 8.99, 44.77], [2.2, 8.99, 43.3], [0.4, 7.47, 42.93], [2.76, 7.47, 42.63], [8.02, 8.99, 41.26], [2.06, 8.99, 40.93], [0.25, 7.47, 40.59], [1.36, 7.47, 39.24], [7.88, 8.99, 38.9], [1.91, 8.99, 38.57], [7.18, 7.48, 37.19], [1.22, 7.47, 36.89], [7.73, 8.99, 36.51], [0.54, 9.0, 35.17], [7.03, 7.51, 34.79], [1.02, 7.45, 34.57], [4.64, 12.03, 45.24], [2.95, 1.4, 44.94], [5.27, 1.41, 44.77], [6.36, 1.4, 43.3], [4.57, 12.03, 42.93], [6.93, 12.03, 42.63], [3.86, 1.4, 41.26], [6.22, 1.4, 40.93], [4.42, 12.03, 40.59], [5.52, 12.03, 39.24], [3.72, 1.41, 38.91], [6.08, 1.41, 38.57], [3.01, 12.03, 37.22], [5.38, 12.02, 36.9], [3.58, 1.41, 36.56], [4.67, 1.4, 35.17], [2.88, 12.03, 34.91], [5.24, 12.01, 34.59], [0.48, 10.51, 45.24], [7.11, 12.03, 44.94], [1.11, 12.03, 44.77], [2.2, 12.03, 43.3], [0.4, 10.51, 42.93], [2.76, 10.51, 42.63], [8.02, 12.03, 41.26], [2.06, 12.03, 40.93], [0.25, 10.51, 40.59], [1.36, 10.51, 39.24], [7.88, 12.03, 38.9], [1.91, 12.03, 38.58], [7.18, 10.5, 37.2], [1.21, 10.51, 36.9], [7.74, 12.02, 36.53], [0.5, 12.02, 35.12], [7.03, 10.49, 34.81], [1.15, 10.51, 34.6], [0.48, 1.4, 45.24], [7.11, 2.92, 44.94], [1.11, 2.92, 44.77], [2.2, 2.92, 43.3], [0.4, 1.4, 42.93], [2.76, 1.4, 42.63], [8.02, 2.92, 41.26], [2.06, 2.92, 40.93], [0.25, 1.4, 40.59], [1.36, 1.4, 39.24], [7.88, 2.92, 38.9], [1.92, 2.92, 38.58], [7.18, 1.4, 37.21], [1.22, 1.41, 36.89], [7.73, 2.92, 36.52], [0.5, 2.93, 35.15], [7.02, 1.37, 34.87], [1.04, 1.42, 34.55]], "relaxed_positions_A": [[0.02, 0.5, 6.6], [1.55, 4.27, 7.34], [2.45, 6.6, 7.81], [2.11, 12.07, 8.39], [4.18, 9.94, 8.56], [7.75, 4.07, 9.21], [4.18, 1.92, 10.2], [0.01, 8.91, 10.71], [2.1, 6.9, 11.09], [2.04, 11.71, 11.79], [2.08, 2.25, 12.33], [0.0, 5.17, 12.48], [2.08, 8.13, 13.56], [4.16, 11.06, 13.72], [0.0, 1.59, 14.29], [0.0, 6.49, 14.87], [2.08, 4.43, 15.21], [2.08, 11.27, 15.87], [2.08, 9.09, 16.83], [2.08, 3.79, 17.49], [0.0, 1.73, 17.83], [4.16, 6.63, 18.42], [0.0, 9.29, 18.99], [2.08, 0.08, 19.14], [0.0, 3.04, 20.22], [2.08, 5.97, 20.37], [2.08, 8.64, 20.94], [2.08, 1.4, 21.53], [4.16, 11.47, 21.87], [0.0, 6.18, 22.52], [4.16, 4.0, 23.49], [0.0, 10.84, 24.14], [2.08, 8.78, 24.48], [2.08, 1.54, 25.07], [2.08, 4.2, 25.64], [0.0, 7.13, 25.79], [2.08, 10.09, 26.88], [4.16, 0.88, 27.03], [0.05, 3.55, 27.59], [8.3, 8.31, 28.25], [1.86, 6.44, 29.19], [2.11, 0.97, 29.19], [2.66, 10.98, 30.09], [2.01, 7.32, 32.8], [8.14, 5.0, 30.13], [4.29, 9.32, 32.57], [0.6, 11.12, 32.24], [2.2, 1.51, 32.87], [4.18, 0.5, 6.6], [5.72, 4.27, 7.34], [6.61, 6.6, 7.81], [6.27, 12.07, 8.39], [0.02, 9.94, 8.56], [3.59, 4.07, 9.21], [0.01, 1.92, 10.2], [4.17, 8.91, 10.71], [6.26, 6.9, 11.09], [6.21, 11.71, 11.79], [6.24, 2.25, 12.33], [4.16, 5.17, 12.48], [6.24, 8.13, 13.56], [8.32, 11.06, 13.72], [4.16, 1.59, 14.29], [4.16, 6.49, 14.87], [6.24, 4.43, 15.21], [6.24, 11.27, 15.87], [6.24, 9.09, 16.83], [6.24, 3.79, 17.49], [4.16, 1.73, 17.83], [8.32, 6.63, 18.42], [4.16, 9.29, 18.99], [6.24, 0.08, 19.14], [4.16, 3.04, 20.22], [6.24, 5.97, 20.37], [6.24, 8.64, 20.94], [6.24, 1.4, 21.53], [8.32, 11.47, 21.87], [4.16, 6.18, 22.52], [8.32, 4.0, 23.49], [4.16, 10.84, 24.14], [6.24, 8.78, 24.48], [6.24, 1.54, 25.07], [6.24, 4.2, 25.64], [4.16, 7.13, 25.79], [6.24, 10.09, 26.88], [8.32, 0.88, 27.03], [4.18, 3.57, 27.58], [4.18, 8.65, 28.06], [6.24, 6.63, 29.1], [6.28, 1.1, 29.11], [6.63, 11.08, 30.06], [6.3, 6.02, 32.85], [2.25, 4.52, 32.38], [7.34, 9.04, 32.48], [4.91, 11.97, 32.16], [6.35, 2.76, 32.83], [4.65, 2.93, 45.22], [2.96, 4.45, 44.93], [5.28, 4.45, 44.76], [6.37, 4.45, 43.29], [4.58, 2.93, 42.92], [6.93, 2.93, 42.62], [3.87, 4.45, 41.24], [6.23, 4.45, 40.92], [4.42, 2.93, 40.58], [5.53, 2.93, 39.22], [3.72, 4.45, 38.89], [6.09, 4.45, 38.55], [3.03, 2.93, 37.2], [5.39, 2.92, 36.86], [3.6, 4.45, 36.53], [4.66, 4.44, 35.11], [2.87, 2.94, 34.92], [5.18, 2.91, 34.48], [4.65, 5.96, 45.22], [2.96, 7.48, 44.93], [5.28, 7.48, 44.76], [6.37, 7.48, 43.29], [4.58, 5.96, 42.92], [6.93, 5.96, 42.62], [3.87, 7.48, 41.24], [6.23, 7.48, 40.92], [4.42, 5.96, 40.58], [5.53, 5.96, 39.22], [3.73, 7.48, 38.88], [6.09, 7.48, 38.55], [3.03, 5.97, 37.2], [5.39, 5.97, 36.85], [3.58, 7.49, 36.51], [4.67, 7.48, 35.12], [2.86, 5.96, 34.91], [5.16, 5.96, 34.49], [0.49, 4.45, 45.22], [7.12, 5.96, 44.93], [1.12, 5.97, 44.76], [2.21, 5.96, 43.29], [0.41, 4.45, 42.92], [2.77, 4.45, 42.62], [8.03, 5.96, 41.24], [2.07, 5.96, 40.92], [0.26, 4.45, 40.58], [1.37, 4.45, 39.22], [7.88, 5.96, 38.88], [1.92, 5.96, 38.56], [7.18, 4.45, 37.17], [1.22, 4.45, 36.87], [7.73, 5.96, 36.49], [0.5, 5.94, 35.13], [7.02, 4.45, 34.8], [1.05, 4.44, 34.52], [4.65, 9.0, 45.22], [2.96, 10.52, 44.93], [5.28, 10.52, 44.76], [6.37, 10.52, 43.29], [4.58, 9.0, 42.92], [6.93, 9.0, 42.62], [3.87, 10.52, 41.24], [6.23, 10.52, 40.92], [4.42, 9.0, 40.58], [5.53, 9.0, 39.22], [3.73, 10.51, 38.9], [6.09, 10.51, 38.55], [3.02, 9.0, 37.18], [5.37, 9.01, 36.84], [3.58, 10.51, 36.54], [4.68, 10.53, 35.2], [2.86, 9.01, 34.81], [5.12, 9.02, 34.45], [0.49, 7.48, 45.22], [7.12, 9.0, 44.93], [1.12, 9.0, 44.76], [2.21, 9.0, 43.29], [0.41, 7.48, 42.92], [2.77, 7.48, 42.62], [8.03, 9.0, 41.24], [2.07, 9.0, 40.92], [0.26, 7.48, 40.58], [1.37, 7.48, 39.22], [7.89, 9.0, 38.88], [1.92, 9.0, 38.56], [7.18, 7.48, 37.17], [1.22, 7.48, 36.86], [7.74, 9.0, 36.49], [0.55, 9.01, 35.15], [7.04, 7.51, 34.78], [1.02, 7.46, 34.53], [4.65, 12.03, 45.22], [2.96, 1.41, 44.93], [5.28, 1.41, 44.76], [6.37, 1.41, 43.29], [4.58, 12.03, 42.92], [6.93, 12.03, 42.62], [3.87, 1.41, 41.24], [6.23, 1.41, 40.92], [4.42, 12.03, 40.58], [5.53, 12.03, 39.22], [3.73, 1.41, 38.9], [6.09, 1.41, 38.56], [3.02, 12.03, 37.2], [5.38, 12.03, 36.88], [3.59, 1.41, 36.53], [4.68, 1.41, 35.15], [2.87, 12.04, 34.89], [5.23, 12.02, 34.58], [0.49, 10.52, 45.22], [7.12, 12.03, 44.93], [1.12, 12.04, 44.76], [2.21, 12.03, 43.29], [0.41, 10.52, 42.92], [2.77, 10.52, 42.62], [8.03, 12.03, 41.24], [2.07, 12.03, 40.92], [0.26, 10.52, 40.58], [1.37, 10.52, 39.22], [7.88, 12.04, 38.89], [1.92, 12.04, 38.56], [7.19, 10.51, 37.17], [1.21, 10.52, 36.87], [7.75, 12.03, 36.51], [0.5, 12.03, 35.1], [7.02, 10.49, 34.81], [1.13, 10.52, 34.58], [0.49, 1.41, 45.22], [7.12, 2.93, 44.93], [1.12, 2.93, 44.76], [2.21, 2.93, 43.29], [0.41, 1.41, 42.92], [2.77, 1.41, 42.62], [8.03, 2.93, 41.24], [2.07, 2.93, 40.92], [0.26, 1.41, 40.58], [1.37, 1.41, 39.22], [7.88, 2.93, 38.88], [1.92, 2.93, 38.56], [7.18, 1.41, 37.18], [1.23, 1.42, 36.86], [7.74, 2.93, 36.49], [0.51, 2.94, 35.12], [7.01, 1.39, 34.85], [1.03, 1.43, 34.52]], "largest_force_eV_per_A": 0.025}, "notes_on_the_results": {"warnings": ["A negative barrier's size isn't reliable, since the edges were corrected after the charge had settled, and the k-mesh misses the band's extremum. It means that there is little or no barrier, and that the other is about the gap.", "The joined cell has rearranged, moving an atom of Se in BiSe₂ by 2.5 Å, and another search could end elsewhere.", "The crystals have begun to react or mix, and the values include that. These atoms have lost at least half of their shortest bonds to their own crystal, and are bonded to the other: 1 Se of BiSe₂ (from Se to B) and 1 Se of BiSe₂ (from Bi to B).", "Alone, the slab of BiSe₂ has rearranged, moving an atom of Se by 3.0 Å. Its bare levels are that slab's, and the work is measured against it.", "The comparison with measurements had no search of the whole zone, and took every spin–orbit shift from r²SCAN, so it doesn't test how the edges of BiSe₂ are found here."]}, "run_times": ["structure search with the learned potential PET-MAD and D3 (240 atoms): 692 s on 16 vCPUs (AMD EPYC).", "r²SCAN+rVV10 potentials and edges of a bulk crystal in our DFT code (12 atoms): 14 s on 16 vCPUs (AMD EPYC).", "HSE06 band edges of a bulk crystal in our DFT code (12 atoms): 15 s on 16 vCPUs (AMD EPYC).", "r²SCAN+rVV10 relaxation of a slab in our DFT code, 3 runs (96 to 240 atoms): 124 to 907 s each on 16 vCPUs (Intel Xeon).", "r²SCAN+rVV10 single point of a slab in our DFT code (240 atoms): 462 s on 60 vCPUs (Intel Xeon).", "r²SCAN+rVV10 single point of a slab in our DFT code, 2 runs (96 to 144 atoms): 61 to 359 s each on 16 vCPUs (Intel Xeon).", "HSE06 band edges of BiSe₂, at listed points and over the zone, in our DFT code (12 atoms): 23 s on 16 vCPUs (AMD EPYC).", "HSE06 band edges of BiSe₂ over the zone, without and with spin–orbit coupling, each started from r²SCAN, in our DFT code (12 atoms): 514 s on 16 vCPUs (Intel Xeon)."]}